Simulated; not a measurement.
{"series": "Ordered monolayers: R = undec-10-enyl; bare monoclinic HfO₂(001); 2.53 molecules per nm²", "what_changes": "the head", "about": "These values are gathered from the members' own records, and the series may have further members that aren't given here. A pair of members is compared in the methods that have both. The methods disagree on it if two put it in opposite orders, each by more than any stated margin, and it's otherwise too close to tell if one is within that margin. Signs are counted likewise. A percentage is null where the mean size is within the margin. Agreement between methods doesn't show that they're right.", "quantities": [{"quantity": "the energy of the equation, per molecule, in eV", "methods_and_checks": ["Plane-wave PAW DFT in VASP 6.6.1, at 0 K with no vibrations. rev-vdW-DF2 relaxed the structures, and r²SCAN+rVV10, optB88-vdW and BEEF-vdW are single points on those. These calculations missed our marks against measured monolayers, as their changes of work function are off by 69 to 87%, mostly too negative, and their energies are unchecked. A second, harder search of 55 random layers found a packing over 0.1 eV lower for 3 of them, by up to 0.3 eV (16%). It moved their changes of work function, which depend strongly on the packing, by about 0.14 eV (12%) on average, and by up to 1.6 eV."], "members": [{"member": "R–COOH → RCOO* + H*", "note": "One of the face's O has moved by 2.1 Å under the layer, and the values include that change of the face.", "rev-vdW-DF2": -3.19, "r²SCAN+rVV10": -3.49, "optB88-vdW": -3.67, "BEEF-vdW": -2.62}, {"member": "R–PO(OH)₂ → RPO₃H* + H*", "note": "Protons moved as it relaxed. In each cell the molecules have given 4 to the face, where by the equation they give 2. The values are of the relaxed structure. One of the face's O has moved by 2.8 Å under the layer, and the values include that change of the face.", "rev-vdW-DF2": -4.35, "r²SCAN+rVV10": -4.84, "optB88-vdW": -4.81, "BEEF-vdW": -3.44}, {"member": "R–SH → RS* + H*", "note": "One of the face's O has moved by 2.2 Å under the layer, and the values include that change of the face.", "rev-vdW-DF2": -2.2, "r²SCAN+rVV10": -2.45, "optB88-vdW": -2.62, "BEEF-vdW": -1.71}], "agreement": {"margin": 0.1, "all methods": {"on_each_member's_sign": {"agree": 3, "disagree": 0}, "on_each_pair's_order": {"agree": 3, "disagree": 0}}, "r²SCAN+rVV10 against rev-vdW-DF2": {"on_each_member's_sign": {"agree": 3, "disagree": 0}, "on_each_pair's_order": {"agree": 3, "disagree": 0}, "mean_difference": -0.347, "mean_absolute_difference_as_percent_of_the_mean_size": 10.7, "mean_absolute_difference_in_changes_between_members_as_percent_of_their_mean_size": 11.2}, "optB88-vdW against rev-vdW-DF2": {"on_each_member's_sign": {"agree": 3, "disagree": 0}, "on_each_pair's_order": {"agree": 3, "disagree": 0}, "mean_difference": -0.453, "mean_absolute_difference_as_percent_of_the_mean_size": 14.0, "mean_absolute_difference_in_changes_between_members_as_percent_of_their_mean_size": 2.8}, "BEEF-vdW against rev-vdW-DF2": {"on_each_member's_sign": {"agree": 3, "disagree": 0}, "on_each_pair's_order": {"agree": 3, "disagree": 0}, "mean_difference": 0.657, "mean_absolute_difference_as_percent_of_the_mean_size": 20.2, "mean_absolute_difference_in_changes_between_members_as_percent_of_their_mean_size": 19.5}}}, {"quantity": "the change of work function, in eV", "methods_and_checks": ["Plane-wave PAW DFT in VASP 6.6.1, at 0 K with no vibrations. rev-vdW-DF2 relaxed the structures, and r²SCAN+rVV10, optB88-vdW and BEEF-vdW are single points on those. These calculations missed our marks against measured monolayers, as their changes of work function are off by 69 to 87%, mostly too negative, and their energies are unchecked. A second, harder search of 55 random layers found a packing over 0.1 eV lower for 3 of them, by up to 0.3 eV (16%). It moved their changes of work function, which depend strongly on the packing, by about 0.14 eV (12%) on average, and by up to 1.6 eV."], "members": [{"member": "R–COOH → RCOO* + H*", "note": "One of the face's O has moved by 2.1 Å under the layer, and the values include that change of the face.", "rev-vdW-DF2": -1.8, "r²SCAN+rVV10": -1.82, "optB88-vdW": -1.8, "BEEF-vdW": -1.75}, {"member": "R–PO(OH)₂ → RPO₃H* + H*", "note": "Protons moved as it relaxed. In each cell the molecules have given 4 to the face, where by the equation they give 2. The values are of the relaxed structure. One of the face's O has moved by 2.8 Å under the layer, and the values include that change of the face.", "rev-vdW-DF2": -2.21, "r²SCAN+rVV10": -2.22, "optB88-vdW": -2.21, "BEEF-vdW": -2.14}, {"member": "R–SH → RS* + H*", "note": "One of the face's O has moved by 2.2 Å under the layer, and the values include that change of the face.", "rev-vdW-DF2": -0.8, "r²SCAN+rVV10": -0.77, "optB88-vdW": -0.79, "BEEF-vdW": -0.73}], "agreement": {"margin": 0.3, "all methods": {"on_each_member's_sign": {"agree": 3, "disagree": 0}, "on_each_pair's_order": {"agree": 3, "disagree": 0}}, "r²SCAN+rVV10 against rev-vdW-DF2": {"on_each_member's_sign": {"agree": 3, "disagree": 0}, "on_each_pair's_order": {"agree": 3, "disagree": 0}, "mean_difference": 0.0, "mean_absolute_difference_as_percent_of_the_mean_size": 1.2, "mean_absolute_difference_in_changes_between_members_as_percent_of_their_mean_size": 3.5}, "optB88-vdW against rev-vdW-DF2": {"on_each_member's_sign": {"agree": 3, "disagree": 0}, "on_each_pair's_order": {"agree": 3, "disagree": 0}, "mean_difference": 0.00333, "mean_absolute_difference_as_percent_of_the_mean_size": 0.2, "mean_absolute_difference_in_changes_between_members_as_percent_of_their_mean_size": 0.7}, "BEEF-vdW against rev-vdW-DF2": {"on_each_member's_sign": {"agree": 3, "disagree": 0}, "on_each_pair's_order": {"agree": 3, "disagree": 0}, "mean_difference": 0.0633, "mean_absolute_difference_as_percent_of_the_mean_size": 4.0, "mean_absolute_difference_in_changes_between_members_as_percent_of_their_mean_size": 1.4}}}]}